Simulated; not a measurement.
{"series": "Tensile strength of grain boundaries of Mo (bcc) with Si", "what_changes": "the boundary, and with it the coverage", "about": "These values are gathered from the members' own records, and the series may have further members that aren't given here. A pair of members is compared in the methods that have both. The methods disagree on it if two put it in opposite orders, each by more than any stated margin, and it's otherwise too close to tell if one is within that margin. Signs are counted likewise. A percentage is null where the mean size is within the margin. Agreement between methods doesn't show that they're right.", "quantities": [{"quantity": "the ideal tensile strength, in GPa", "methods_and_checks": ["Plane-wave PAW DFT in VASP 6.6.1 (our patched build, which its runs name), at 0 K, without vibrations or spin–orbit coupling. A periodic bicrystal is stretched along its boundaries' normal, with its width held at the bulk's and no shear strain, and its atoms are relaxed at each step. The strength is the highest normal stress on that path. r²SCAN, PBEsol and RPBE each have a path of their own, on their own lattice and with their own random shaking. The cell is too small for a crack or a dislocation to start locally, so this is an ideal strength, far above a real one. In our tests, other shaking and a finer k-mesh changed 15 strengths of six boundaries by a median 2%, but one by over 10% (Cu with Bi), and moved Cu's stresses before the peak by up to 9% of its strength, and Al's by about 5%. Merely rerunning an Ir boundary that rearranges changed its strength by up to 12%. Doubling the cell's narrow side lowered the strength of Mo's Σ5 (310) by 11%, and made the Σ3 (111) of Mo and W give way sooner too, but didn't change that of NiAl's Σ5 (310). A second code, our DFT code, with the unstretched cell's height and shear relaxed, gave seven r²SCAN strengths from 5% lower to 0.5% higher. This sort passed its lab check, of the sign of a guest's effect in metals, but with no margin. By the median of two or three boundaries, r²SCAN had the right sign for 36 of 37 pairs of guest and metal that mechanical tests find embrittled, and for 4 of 6 that they find strengthened. Three of those six changes are within 2% of zero, and it wrongly has Th weaken Ir by about 30%. Two more pairs had too few values. Most of the measurements are loose, and the strengths' sizes are unchecked."], "members": [{"member": "Σ3 (111)[1-10] symmetric tilt boundary, at 5.8 atoms per nm²", "r²SCAN": 28.7, "PBEsol": 31.1, "RPBE": 26.3}, {"member": "Σ5 (310)[001] symmetric tilt boundary, at 3.2 atoms per nm²", "r²SCAN": 29.6, "PBEsol": 30.0, "RPBE": 25.5}, {"member": "Σ9 (114)[1-10] symmetric tilt boundary, at 4.7 atoms per nm²", "r²SCAN": 26.3, "PBEsol": 27.4, "RPBE": 23.6}], "agreement": {"margin": 1.6, "all methods": {"on_each_member's_sign": {"agree": 3, "disagree": 0}, "on_each_pair's_order": {"agree": 2, "disagree": 0, "too_close_to_tell": 1}}, "PBEsol against r²SCAN": {"on_each_member's_sign": {"agree": 3, "disagree": 0}, "on_each_pair's_order": {"agree": 2, "disagree": 0, "too_close_to_tell": 1}, "mean_difference": 1.3, "mean_absolute_difference_as_percent_of_the_mean_size": 4.6, "mean_absolute_difference_in_changes_between_members_as_percent_of_their_mean_size": 60.6}, "RPBE against r²SCAN": {"on_each_member's_sign": {"agree": 3, "disagree": 0}, "on_each_pair's_order": {"agree": 2, "disagree": 0, "too_close_to_tell": 1}, "mean_difference": -3.07, "mean_absolute_difference_as_percent_of_the_mean_size": 10.9, "mean_absolute_difference_in_changes_between_members_as_percent_of_their_mean_size": 51.5}}}, {"quantity": "its change from that of the clean boundary, in per cent", "methods_and_checks": ["Plane-wave PAW DFT in VASP 6.6.1 (our patched build, which its runs name), at 0 K, without vibrations or spin–orbit coupling. A periodic bicrystal is stretched along its boundaries' normal, with its width held at the bulk's and no shear strain, and its atoms are relaxed at each step. The strength is the highest normal stress on that path. r²SCAN, PBEsol and RPBE each have a path of their own, on their own lattice and with their own random shaking. The cell is too small for a crack or a dislocation to start locally, so this is an ideal strength, far above a real one. In our tests, other shaking and a finer k-mesh changed 15 strengths of six boundaries by a median 2%, but one by over 10% (Cu with Bi), and moved Cu's stresses before the peak by up to 9% of its strength, and Al's by about 5%. Merely rerunning an Ir boundary that rearranges changed its strength by up to 12%. Doubling the cell's narrow side lowered the strength of Mo's Σ5 (310) by 11%, and made the Σ3 (111) of Mo and W give way sooner too, but didn't change that of NiAl's Σ5 (310). A second code, our DFT code, with the unstretched cell's height and shear relaxed, gave seven r²SCAN strengths from 5% lower to 0.5% higher. This sort passed its lab check, of the sign of a guest's effect in metals, but with no margin. By the median of two or three boundaries, r²SCAN had the right sign for 36 of 37 pairs of guest and metal that mechanical tests find embrittled, and for 4 of 6 that they find strengthened. Three of those six changes are within 2% of zero, and it wrongly has Th weaken Ir by about 30%. Two more pairs had too few values. Most of the measurements are loose, and the strengths' sizes are unchecked."], "members": [{"member": "Σ3 (111)[1-10] symmetric tilt boundary, at 5.8 atoms per nm²", "r²SCAN": -24.5, "PBEsol": -21.4, "RPBE": -22.5}, {"member": "Σ5 (310)[001] symmetric tilt boundary, at 3.2 atoms per nm²", "r²SCAN": -4.4, "PBEsol": -4.3, "RPBE": -3.5}, {"member": "Σ9 (114)[1-10] symmetric tilt boundary, at 4.7 atoms per nm²", "r²SCAN": -4.0, "PBEsol": -7.4, "RPBE": -4.5}], "agreement": {"margin": 10.0, "all methods": {"on_each_member's_sign": {"agree": 1, "disagree": 0, "too_close_to_tell": 2}, "on_each_pair's_order": {"agree": 2, "disagree": 0, "too_close_to_tell": 1}}, "PBEsol against r²SCAN": {"on_each_member's_sign": {"agree": 1, "disagree": 0, "too_close_to_tell": 2}, "on_each_pair's_order": {"agree": 2, "disagree": 0, "too_close_to_tell": 1}, "mean_difference": -0.0667, "mean_absolute_difference_as_percent_of_the_mean_size": 20.1, "mean_absolute_difference_in_changes_between_members_as_percent_of_their_mean_size": 31.7}, "RPBE against r²SCAN": {"on_each_member's_sign": {"agree": 1, "disagree": 0, "too_close_to_tell": 2}, "on_each_pair's_order": {"agree": 2, "disagree": 0, "too_close_to_tell": 1}, "mean_difference": 0.8, "mean_absolute_difference_as_percent_of_the_mean_size": 10.3, "mean_absolute_difference_in_changes_between_members_as_percent_of_their_mean_size": 12.2}}}]}